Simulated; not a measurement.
{"material": "I4₁md NbAs(001) on P4₂/mnm PbO₂(110)", "family": "metals on semiconductors and insulators", "design": {"substrate": "PbO2", "film": "NbAs", "fit": 1}, "method": "Our DFT code. r²SCAN+rVV10 with PAW at 480 eV and a dipole correction, on two stoichiometric slabs that meet at one interface, in vacuum. A metal's slab is about 12 Å thick, and another's about 18 to 22 Å, or less in the densest crystals. The learned potential PET-MAD, with D3, thins the strained film, relaxes each slab's far face, and searches the placings of a few stored endings. It moves a magnetic metal, and some other magnets, only as a whole, and those thin as a usual metal does. For up to three pairs of endings, DFT then relaxes up to 6 Å on each side of the interface, with the rest of the film rigid, and the same atoms of each slab alone. The values are those of the pair with the highest work of separation less the cost of its two cuts, which is the potential's less what the bare slabs gain in DFT. Band edges are the unstrained bulk crystals' in HSE06, plus spin–orbit shifts from r²SCAN in VASP where an element is as heavy as Cu (in a magnet, only with Se, Br, Te or I). They are lined up by the atoms' potentials in each slab's middle, and followed to the interface along any field there. Where a metal's carriers enter r²SCAN's own bands, they are read just behind the relaxed atoms. The crystals were relaxed once beforehand in VASP's r²SCAN+rVV10, and PET-MAD ranked their faces.", "check_against_measurements": {"summary": "The barriers were compared with published measurements on 249 pairs, whatever face was measured and with a pair's two barriers related by its measured gap, and were 0.45 eV off for electrons and 0.53 for holes (root mean square), with the largest misses on wide gaps. Their differences between two substrates under one metal beat predicting none, though for electrons only narrowly without the gaps of over 5 eV, but those between two metals on one substrate didn't: they were 0.44 eV off against 0.38, though 70% of those measured at 0.2 eV or more had the right sign. The works were compared with those of 62 pairs, mostly from liquid drops on ceramics or glass and then raised by 28% (the median by which the solid metals' calculated surface energies exceed their liquids' measured surface tensions), and were 0.76 J/m² too high on average, most of all on nitrides, SiC and diamond, and their differences were worse than predicting none (1.04 against 0.54 J/m²). The dipole is unchecked. Where two metals' barriers were calculated to differ by 0.65 eV or more, the measured difference was typically a third of that, so a ranking of metals is the calculation's, and may not hold in real contacts. The 25 electron barriers that were calculated at 0.6 eV or less, with 1.5 eV or more for holes, were 0.5 eV too low on average. About a fifth of the library was added after this comparison: most of its magnets, ordered alloys and semimetals, every crystal of over 24 atoms, and those with Pr, Nd or a noble gas. Eleven electron barriers with those metals, seven of them Cr's, were then 0.77 eV off, or 0.43 without Cr on BN, which was 2.2 eV too low. Three more were stopped unfinished.", "properties": {"electron barrier": {"bar": "missed, with an error in a change of substrate of 0.63 eV, against a bar of 0.40 and 1.31 for predicting no change", "least_change_taken_as_resolved": "0.65 eV"}, "hole barrier": {"bar": "missed, with an error in a change of substrate of 0.80 eV, against a bar of 0.40 and 1.71 for predicting no change", "least_change_taken_as_resolved": "0.8 eV"}}, "failed": {"a barrier's change between two metals on one substrate": "an error of 0.44 eV, against a bar of 0.40 and 0.38 for predicting no change", "work of separation": "an error in a change of 1.04 J/m², against a bar of 0.45 and 0.54 for predicting no change"}}, "known_limit": "Against measurements of liquid metals on crystals with a gap, this method's works of separation did worse than predicting no change. They are those of ideal, clean faces, and can be many times the measured ones, above all on diamond, SiC and nitrides.", "no_result": "PbO₂ has no gap in HSE06 with spin–orbit coupling.", "run_times": ["structure search with the learned potential PET-MAD and D3 (58 atoms): 134 s on 16 vCPUs (Intel Xeon).", "r²SCAN+rVV10 potentials and edges of a bulk crystal in our DFT code (6 atoms): 19 s on 16 vCPUs (Intel Xeon).", "HSE06 band edges of a bulk crystal in our DFT code (6 atoms): 9 s on 16 vCPUs (AMD EPYC)."]}